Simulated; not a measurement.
{"film": "amorphous Ga–Sn–Zn oxide (Ga:Sn:Zn = 1:2:4)", "defect": "one H in an oxygen vacancy", "series": "Single H atoms in oxygen vacancies in amorphous Ga–Sn–Zn oxide (Ga:Sn:Zn = 1:2:4), from site to site", "method": "Plane-wave PAW DFT in our DFT code, at the one k-point (¼, ¼, ¼) and at the film's own fixed lattice. r²SCAN found the structures, with the middle of a smooth cutoff at 330 eV in the searches and then at 540 eV. HSE06, DD-PBE0 and HISS are single points at those structures, at 510 eV. DD-PBE0 has 1/ε∞ = 0.275 of exact exchange, by the film's calculated ε∞, and HISS is a double range-separated hybrid. An even number of electrons was relaxed without spin, and then tested for a lower magnetic state in r²SCAN, but in the hybrids only at saddles with a narrow gap. \"HSE06, relaxed\" is no single point, but has each structure converged again in HSE06. At each charge DFT relaxed starting structures about the site, and for a full shell that stayed there a learned potential proposed more. The lowest form at the site was taken, which needn't be the lowest in the cell. Where hops were searched, it then settled, step by step, into any lower minimum that it reaches with its electrons kept, either over less than 0.2 eV or, if that minimum is no hop away, by a way no higher than its lowest hop. Values are for the settled form unless they say otherwise. Only forms with the H on metal were searched, and a hydroxyl beside trapped electrons may lie lower, as one did by 1.1 eV in r²SCAN in a cell of amorphous SnO₂. Further electrons count as the defect's if a metal within 4.2 Å of the H has a good share of them, so their trap may be a new bond beside it. Some starts at −1 moved metals, an O or the H by 1 to 3 Å to make room for one, and how fast such a form arises is unknown. The learned potential followed up only the first round of those starts, and only where that gave a new or lower form. A hop moves an O or H by over 1.5 Å to another site, or changes what an H is bonded to. It keeps any trapped electrons at every minimum and saddle on its way, and in r²SCAN has a barrier back of at least 0.15 eV. Its barrier is r²SCAN's highest saddle over the start, with no zero-point energy or correction for images. Where it has several, those within 0.1 eV of that one were tested too, and some lower ones, as where its prefactor is large. Its rate adds the waiting time over any of them that lengthens the wait by a quarter or more in some method. An untested one may still be the slowest. A rate is along that one way, and counts no time in any minimum but the start. A hop's end may fall further. A single hop may be undone, so these aren't the activation energies of diffusion. Climbing-image nudged elastic bands (NEBs) ran towards the likeliest neighbouring minima. A saddle was sought at each hump, and any that converged was relaxed down both sides, until saddles, or NEBs with no hump, joined the two ends, or a few rounds had run. The lowest hops found are given, with each sort of end in turn. Rates are from harmonic transition-state theory with quantum modes and no thermal expansion, times Skodje and Truhlar's tunnelling factor for a parabolic barrier. A prefactor is one saddle's rate divided by exp(−barrier/kT), so it includes the zero-point energy, which the barrier leaves out. Every method's rate has r²SCAN's prefactor, in which any other mode within 15 cm⁻¹ of zero counts as 15. The modes are the whole cell's, at the lower cutoff. Structures and charges are r²SCAN's. A metal counts as bonded to O and to H within 2.35 and 2.2 Å for Ga, 2.6 and 2.35 Å for Sn and 2.5 and 2.25 Å for Zn. A bond to O is broken or made if it passes that by 0.15 Å on both sides. Coordinates are in Å from the O, the vacant site, the H or the middle of two H.", "film's_making": "The film is modelled by 6 cubic and periodic cells of 165 atoms, with no surface and no hydrogen of their own. They're fully oxidised (Ga at +3, Sn at +4, Zn at +2), so no cation dopes them, and they have no carriers. A learned potential cooled each from a melt, at 30 K/ps from 1,900 to 700 K, at no pressure. Its cations began mixed at random, and cells so small can't show whether they would separate. r²SCAN relaxed the cells to zero pressure, though a cube keeps a shear stress, mostly of 1 to 2 GPa, and aged them: it put a vacancy (neutral, and +2) or a proton at each O, or a hydride beside each metal atom, relaxed, undid that and relaxed again, and kept forms that were over 0.04 eV lower with no O–O or metal–metal bond. A wider search can still find lower ones. A sputtered or ALD film isn't made so, and its structure may differ.", "known_errors": "A random sample of defects was repeated, across some tens of amorphous oxides of In or Sn with various other cations. At the same structures, 55 r²SCAN barriers differed in VASP by 0.04 eV (root mean square; 5% of their mean). Against the RPA at the same structures, 227 barriers differed by 14% of their mean in r²SCAN, 8% in HSE06, 7% in DD-PBE0 and 18% in HISS (root mean squares). On average r²SCAN's were 7% lower, and HISS's 7% higher. The following tests are of the same methods in amorphous In–Ga–Zn oxides, and not in this film. At 34 sites r²SCAN's search was repeated with twice the effort and another seed. Of their 50 lowest barriers, 37 stayed within 0.05 eV. The rest moved by a median of 24%, and three several-fold, mostly as the defect began in another form. At the full cutoff and with opposite finite differences, 12 hops' r²SCAN prefactors moved by 0.08 of a decade (root mean square; 20%), but the harmonic approximation itself wasn't tested. Converged again in cells eight times as large, in r²SCAN at the lower cutoff, 61 barriers moved by 0.10 eV (root mean square; 12% of their mean), and most where the defect rearranges the film widely. Nine more had saddles whose filled level lay over r²SCAN's conduction edge or within 0.3 eV of it, and at least four of those ionised. Even with their electrons kept at the defect, the nine fell by 25% on average (17% in HSE06 at those structures), and two by over 75%.", "lab_check": "Nothing that this method gives for defects in this film has been checked against measurements. Against six measured amorphous oxides with Sn or Mg, HSE06's gaps were on average 31% too narrow, and HISS's and DD-PBE0's 12 and 15% off (root mean squares). What follows is of the same method in oxides of In, Ga and Zn alone. We found no measured barrier or rate that is known to be this defect's, so these values are unchecked. Models of films' anneals and transistors' drift that were built on like calculations have missed their tests against measurements.", "cell": {"atoms": "Ga10 Sn20 Zn40 O95", "side_Å": 12.71, "film's_density_g/cm³": 5.86}, "site": "cell 3, site 83 (Sn2Zn2), an O that was chosen at random, apart from its cell's others", "charges": [{"charge": "+1", "start": {"vacant_O_site_in_the_perfect_film": {"its_metals_(and_how_many_O_each_has)": "Sn at 2.05 Å (6 O), Zn at 2.08 Å (4 O), Zn at 2.08 Å (5 O), Sn at 2.20 Å (6 O)", "Bader_charge_e": -1.31, "electron's_potential_energy_over_the_mean_at_O_eV": -0.18}, "hydrogen_is": "H on metal", "hydrogen": [{"nearest_O_Å": 2.569, "its_metals": "Sn at 1.81 Å (5 O), Zn at 1.86 Å (3 O)", "Bader_charge_e": -0.45}]}, "search": "49 relaxations at neighbouring places, 39 NEBs and 38 saddles", "hops": [{"hop": "from H on metal to a hydroxyl", "saddles_on_the_way": 1, "H_moves_Å": [2.48], "film's_change": {"furthest_move": "Zn by 0.71 Å", "move_over_0.5_Å": "2 Zn and 1 O", "bonds_broken": "2 Ga–O and 2 Zn–O", "bonds_made": "2 Zn–O"}, "saddle": {"its_unstable_mode_moves_most": "H", "hydrogen": [{"nearest_O_Å": 1.435, "next_O_Å": 2.5, "between_those_O_Å": 3.0, "nearest_O's_metals": "Sn at 1.95 Å (5 O), Zn at 2.09 Å (5 O), Ga at 2.20 Å (5 O)", "its_metals": "Sn at 1.83 Å (5 O)", "Bader_charge_e": 0.03}], "atoms_within_3.5_Å_of_the_moving_H_xyz": "H 0.00 0.00 0.00; O 1.15 -0.49 -0.71; Sn -1.62 -0.01 0.86; O -0.42 -2.13 1.25; Sn 1.20 0.97 -1.99; O 1.73 0.04 2.08; Zn 1.63 1.89 1.35; O -2.69 -0.57 -0.97; O -0.62 0.52 -2.82; Ga 2.67 -0.95 0.81; O 2.07 2.21 -0.51; Zn 1.10 -2.36 -1.64; Ga -1.68 -1.00 -2.44; Zn 0.18 -1.27 2.88; O -1.16 0.27 3.00; O -2.88 1.55 1.04; O 2.28 -2.57 0.12; O -0.71 -2.55 -2.23", "imaginary_wavenumber_cm⁻¹": 853}, "end": {"hydrogen_is": "a hydroxyl", "hydrogen": [{"nearest_O_Å": 0.992, "next_O_Å": 1.78, "between_those_O_Å": 2.76, "nearest_O's_metals": "Sn at 2.00 Å (5 O), Zn at 2.09 Å (4 O)", "Bader_charge_e": 0.63}], "trapped_electrons": {"of_the_highest_filled_level": "Sn with 5 O has 19% (and gains 0.85 e), Zn with 3 O has 13% (and gains 0.27 e)", "closest_of_those_metals": "Sn–Zn at 2.72 Å, against 3.38 in the perfect film"}}, "end_over_the_start_eV": {"r²SCAN": -0.24, "HSE06": -0.24, "DD-PBE0": -0.2, "HISS": -0.09, "HSE06, relaxed": -0.24}, "barrier_eV": {"r²SCAN": 0.77, "HSE06": 0.84, "DD-PBE0": 0.88, "HISS": 0.99, "HSE06, relaxed": 0.85}, "barrier's_range_across_methods": {"eV": 0.22, "percent_of_their_mean": 25}, "repeats": [{"method": "Exact exchange with RPA correlation in our DFT code, on r²SCAN's orbitals, with a screening cutoff of 200 eV and at the same k-point and structures. The program warns of so coarse a mesh, but in one InGaZnO₄ cell a 2×2×2 one moved a level and two barriers by under 0.01 eV (about 1% of a barrier).", "barrier_eV": 0.95}], "zero-point_change_eV": -0.08, "rates": {"100 °C": {"prefactor_THz": 260.0, "log10_of_the_rate_per_second": {"r²SCAN": 4.0, "HSE06": 3.0, "DD-PBE0": 2.6, "HISS": 1.0, "HSE06, relaxed": 3.0}, "range_in_decades": 2.9, "H's_rate_over_D's": 2.2}, "250 °C": {"prefactor_THz": 140.0, "log10_of_the_rate_per_second": {"r²SCAN": 6.7, "HSE06": 6.0, "DD-PBE0": 5.7, "HISS": 4.6, "HSE06, relaxed": 6.0}, "range_in_decades": 2.1, "H's_rate_over_D's": 1.7}, "400 °C": {"prefactor_THz": 110.0, "log10_of_the_rate_per_second": {"r²SCAN": 8.2, "HSE06": 7.7, "DD-PBE0": 7.5, "HISS": 6.6, "HSE06, relaxed": 7.7}, "range_in_decades": 1.6, "H's_rate_over_D's": 1.6}}}, {"hop": "H moves among the metals", "saddles_on_the_way": 2, "H_moves_Å": [3.11], "film's_change": {"furthest_move": "O by 1.97 Å", "move_over_0.5_Å": "5 O and 1 Zn", "bonds_broken": "2 Ga–O and 4 Zn–O", "bonds_made": "2 Sn–O and 4 Zn–O"}, "saddle": {"its_unstable_mode_moves_most": "O", "hydrogen": [{"nearest_O_Å": 2.386, "its_metals": "Sn at 1.87 Å (6 O), Zn at 1.94 Å (3 O)", "Bader_charge_e": -0.44}], "moving_O's_metals": "Sn at 1.94 Å (5 O), Zn at 2.06 Å (4 O), Sn at 2.58 Å (6 O)", "atoms_within_3.5_Å_of_the_moving_O_xyz": "O 0.00 0.00 0.00; Sn 0.38 0.81 -1.72; Zn 0.44 1.60 1.22; Ga 1.96 -0.90 1.08; H -1.86 1.55 0.16; Sn -2.40 -0.05 0.95; O 1.03 0.05 2.38; O -1.35 -1.82 1.35; O 1.43 2.22 -0.36; O 1.47 -2.41 0.24; O -1.15 0.07 -2.83; O 3.20 0.04 -0.10; Zn -0.52 -1.21 3.00; O -3.22 -0.74 -0.82; Ga -2.28 -1.30 -2.31", "imaginary_wavenumber_cm⁻¹": 142}, "end": {"hydrogen_is": "H on metal", "hydrogen": [{"nearest_O_Å": 2.486, "its_metals": "Ga at 1.70 Å (4 O), Zn at 1.75 Å (3 O)", "Bader_charge_e": -0.44}]}, "end_over_the_start_eV": {"r²SCAN": -0.66, "HSE06": -0.57, "DD-PBE0": -0.58, "HISS": -0.66, "HSE06, relaxed": -0.56}, "barrier_eV": {"r²SCAN": 0.98, "HSE06": 1.15, "DD-PBE0": 1.19, "HISS": 1.33, "HSE06, relaxed": 1.16}, "barrier's_range_across_methods": {"eV": 0.35, "percent_of_their_mean": 30}, "zero-point_change_eV": -0.08, "rates": {"100 °C": {"prefactor_THz": 57.0, "log10_of_the_rate_per_second": {"r²SCAN": 0.5, "HSE06": -1.8, "DD-PBE0": -2.3, "HISS": -4.1, "HSE06, relaxed": -1.9}, "range_in_decades": 4.7, "H's_rate_over_D's": 1.2}, "250 °C": {"prefactor_THz": 40.0, "log10_of_the_rate_per_second": {"r²SCAN": 4.2, "HSE06": 2.5, "DD-PBE0": 2.2, "HISS": 0.8, "HSE06, relaxed": 2.4}, "range_in_decades": 3.3, "H's_rate_over_D's": 1.1}, "400 °C": {"prefactor_THz": 34.0, "log10_of_the_rate_per_second": {"r²SCAN": 6.2, "HSE06": 4.9, "DD-PBE0": 4.6, "HISS": 3.6, "HSE06, relaxed": 4.9}, "range_in_decades": 2.6, "H's_rate_over_D's": 1.1}}}, {"hop": "H moves among the metals", "saddles_on_the_way": 2, "H_moves_Å": [2.94], "film's_change": {"furthest_move": "O by 1.34 Å", "move_over_0.5_Å": "2 O and 1 Zn", "bonds_broken": "1 Ga–O and 1 Zn–O", "bonds_made": "1 Sn–O and 2 Zn–O"}, "saddle": {"its_unstable_mode_moves_most": "H", "hydrogen": [{"nearest_O_Å": 2.556, "its_metals": "Zn at 1.61 Å (2 O), Ga at 2.12 Å (4 O)", "Bader_charge_e": -0.44}], "atoms_within_3.5_Å_of_the_moving_H_xyz": "H 0.00 0.00 0.00; Zn -0.37 0.77 1.36; Ga 0.36 0.70 -1.97; O -0.54 2.17 -1.23; O 2.09 0.61 -1.43; O 0.91 -1.87 -1.63; O -1.23 -0.50 2.49; Sn 2.53 -1.17 -0.63; O -1.15 -2.70 0.52; Zn -2.59 0.98 -1.29; O -0.19 2.60 1.88; O -0.60 -0.35 -3.23; Sn -0.37 -2.26 2.41; O -3.11 1.15 0.49; Ga -0.24 -3.21 -1.03", "imaginary_wavenumber_cm⁻¹": 76}, "end": {"hydrogen_is": "H on metal", "hydrogen": [{"nearest_O_Å": 2.395, "its_metals": "Zn at 1.83 Å (3 O), Zn at 1.85 Å (3 O), Ga at 2.00 Å (4 O)", "Bader_charge_e": -0.47}]}, "end_over_the_start_eV": {"r²SCAN": 0.84, "HSE06": 0.95, "DD-PBE0": 0.97, "HISS": 1.08, "HSE06, relaxed": 0.95}, "barrier_eV": {"r²SCAN": 1.04, "HSE06": 1.18, "DD-PBE0": 1.21, "HISS": 1.35, "HSE06, relaxed": 1.18}, "barrier's_range_across_methods": {"eV": 0.31, "percent_of_their_mean": 26}, "zero-point_change_eV": -0.05, "rates": {"100 °C": {"prefactor_THz": 4.9, "log10_of_the_rate_per_second": {"r²SCAN": -1.3, "HSE06": -3.2, "DD-PBE0": -3.6, "HISS": -5.5, "HSE06, relaxed": -3.2}, "range_in_decades": 4.2, "H's_rate_over_D's": 1.1}, "250 °C": {"prefactor_THz": 3.8, "log10_of_the_rate_per_second": {"r²SCAN": 2.6, "HSE06": 1.2, "DD-PBE0": 0.9, "HISS": -0.4, "HSE06, relaxed": 1.2}, "range_in_decades": 3.0, "H's_rate_over_D's": 1.1}, "400 °C": {"prefactor_THz": 3.4, "log10_of_the_rate_per_second": {"r²SCAN": 4.8, "HSE06": 3.7, "DD-PBE0": 3.5, "HISS": 2.4, "HSE06, relaxed": 3.7}, "range_in_decades": 2.3, "H's_rate_over_D's": 1.1}}}]}], "note_on_the_runs": "A run of rough relaxations has up to four, with the time of all and the steps of the longest.", "run_times": ["rough r²SCAN relaxations of a search, in our DFT code, 17 runs (165 atoms): 556 to 2,660 s each on 4 vCPUs (AMD EPYC, AMD EPYC 9755, Intel Xeon).", "rough r²SCAN bands, with their saddles and descents, in our DFT code, 39 runs (165 atoms): 159 to 7,175 s each on 4 vCPUs (AMD EPYC, AMD EPYC 9755, Intel Xeon).", "r²SCAN saddle search and single point, in our DFT code, 3 runs (165 atoms): 267 to 629 s each on 8 vCPUs (AMD EPYC, Intel Xeon).", "single points in HSE06, DD-PBE0, HISS, with the search for lower states, in our DFT code, 6 runs (165 atoms): 39 to 56 s each on one H100.", "HSE06 saddle search and single point, in our DFT code, 3 runs (165 atoms): 29 to 35 s each on one H100.", "r²SCAN relaxation and single point, in our DFT code, 3 runs (165 atoms): 227 to 353 s each on 8 vCPUs (AMD EPYC, Intel Xeon).", "HSE06 relaxation and single point, in our DFT code, 3 runs (165 atoms): 23 to 32 s each on one H100.", "the whole cell's rough r²SCAN force constants, by finite differences, in our DFT code, 4 runs (165 atoms): 163 to 212 s each on one H100.", "single point with r²SCAN, then the RPA, in our DFT code, 2 runs (165 atoms): 85 to 96 s each on one H100."]}